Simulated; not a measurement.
{"material": "a (111) superlattice of perovskite SrTiO₃ and SrSnO₃, with 1 and 1 planes of cations in turn, stress-free", "wanted": "its energy against competing phases", "series": ["a (111) superlattice of perovskite SrTiO₃ and another oxide, with 1 and 1 planes of cations in turn, stress-free: that oxide changes", "a (hkl) superlattice of perovskite SrTiO₃ and SrSnO₃, with 1 and 1 planes of cations in turn, stress-free: the layers' plane changes", "a (111) superlattice of perovskite SrTiO₃ and SrSnO₃, stress-free: the number of planes of each changes"], "method": "Plane-wave PAW DFT in VASP 6.6.1 (a patched build, r10), at 0 K and without spin, in a neutral periodic cell, Sr₈Ti₄Sn₄O₂₄. It has a cutoff of 600 eV, mostly the GW potentials, a correction for Pulay stress, and 8 k-points, moved a quarter of a step off Γ. The learned potential PET-MAD searched for distortions from 34 shaken starts, and PBEsol relaxed its lowest 2 minima and went on from the lowest. Each functional relaxed the atoms and the lattice itself, and went on downhill wherever a vibration at Γ was unstable, alone or with a strain, whose stiffness was taken from the learned potential. So only distortions with this cell's period were tried. Each other phase has its own search and relaxations, in a cell and on a k-mesh of its own. HSE06's energies are for the r²SCAN+rVV10 structures, as PBEsol's on a fine k-mesh plus the hybrid's change from it on a coarse one.", "definitions": "A formula unit is that of the undoped host, SrTiO₃, with its share of any added or missing atoms. Energies have no zero-point or thermal part, and no surfaces. A cell's framework is the bonds of the cations on Ti's sites, up to 1.3 times each one's mean length. The cell counts as its phase while it keeps most of the ideal framework's bonds, gains few others, and keeps roughly its shape, so it may be tilted, distorted, or rebuilt around a dopant. Coordinations are Hoppe's effective ones. Other compounds of these elements, which weren't tried, may lie lower.", "known_errors": ["These energies have no check against measurements for such oxides.", "No superlattice has a check against measurements.", "In four cases, finer k-meshes moved these energies by up to 1.5 meV per formula unit (6% of that difference), and HSE06's by up to 4 meV (1% of that one).", "The learned potential slightly favours polar forms. Of the first 135 cells that were searched again from another seed, two ended lower, by 1 and 4 meV per formula unit. "], "a_formula_unit_could_split_into": {"perovskite SrTiO₃": 0.5, "perovskite SrSnO₃": 0.5}, "its energy over the compounds into which it could split, in meV per formula unit": {"r²SCAN+rVV10": 37.2, "PBEsol": 43.0, "LDA": 42.3, "HSE06": 42.7, "methods_agree_on_the_sign": "yes"}, "each_phase_in_r²SCAN+rVV10": {"perovskite": {"space_group": "P2_1/c", "a_b_c_A": [3.972, 3.972, 3.958], "volume_per_formula_unit_A3": 62.44, "mean_bond_A_and_coordination": {"Sr": [2.728, 10.2], "Sn": [2.046, 6.0], "Ti": [1.956, 6.0]}, "framework's_bonds": {"ideal": 48, "lost": 0, "new": 0}, "largest_shift_from_an_ideal_site_A": 0.3, "HSE06_gap_eV": 4.82}, "perovskite SrTiO₃": {"space_group": "Cc", "a_b_c_A": [3.899, 3.899, 3.894], "volume_per_formula_unit_A3": 59.2, "mean_bond_A_and_coordination": {"Sr": [2.743, 11.7], "Ti": [1.949, 5.9]}, "framework's_bonds": {"ideal": 24, "lost": 0, "new": 0}, "largest_shift_from_an_ideal_site_A": 0.13, "HSE06_gap_eV": 3.49}, "perovskite SrSnO₃": {"space_group": "Pnma", "a_b_c_A": [4.039, 4.039, 4.034], "volume_per_formula_unit_A3": 65.81, "mean_bond_A_and_coordination": {"Sr": [2.672, 8.4], "Sn": [2.057, 6.0]}, "framework's_bonds": {"ideal": 24, "lost": 0, "new": 0}, "largest_shift_from_an_ideal_site_A": 0.4, "HSE06_gap_eV": 3.63}}, "run_times": ["a search with the learned potential PET-MAD, 3 runs (20 to 40 atoms): 63 to 198 s each on 16 vCPUs (AMD EPYC, Intel Xeon).", "PBEsol relaxation in VASP, 3 runs (40 atoms): 319 to 650 s each on 32 vCPUs (AMD EPYC, Intel Xeon).", "PBEsol forces on displaced atoms in VASP, 3 runs (40 atoms): 1,336 to 1,825 s each on 32 vCPUs (AMD EPYC).", "r²SCAN+rVV10 relaxation in VASP (40 atoms): 914 s on 32 vCPUs (AMD EPYC).", "PBEsol permittivity and Born charges by perturbation theory in VASP, 2 runs (40 atoms): 2,239 to 2,833 s each on 32 vCPUs (AMD EPYC).", "r²SCAN+rVV10 forces on displaced atoms in VASP, 3 runs (40 atoms): 1,095 to 3,076 s each on 32 vCPUs (AMD EPYC, Intel Xeon).", "r²SCAN+rVV10 relaxation under constant forces in VASP (40 atoms): 802 s on 32 vCPUs (Intel Xeon).", "r²SCAN+rVV10 levels on a fine mesh in VASP (40 atoms): 806 s on 32 vCPUs (AMD EPYC).", "PBEsol relaxation under constant forces in VASP (40 atoms): 346 s on 32 vCPUs (Intel Xeon).", "PBEsol levels on a fine mesh in VASP, 2 runs (40 atoms): 558 to 654 s each on 32 vCPUs (AMD EPYC).", "LDA relaxation in VASP (40 atoms): 341 s on 32 vCPUs (Intel Xeon).", "LDA forces on displaced atoms in VASP, 2 runs (40 atoms): 369 to 1,993 s each on 32 vCPUs (AMD EPYC).", "LDA permittivity and Born charges by perturbation theory in VASP (40 atoms): 5,676 s on 32 vCPUs (AMD EPYC).", "LDA relaxation under constant forces in VASP (40 atoms): 248 s on 32 vCPUs (AMD EPYC).", "LDA levels on a fine mesh in VASP (40 atoms): 701 s on 32 vCPUs (AMD EPYC).", "HSE06 single point in VASP, 3 runs (20 to 40 atoms): 371 to 1,237 s each on 32 vCPUs (AMD EPYC, Intel Xeon).", "dielectric-dependent hybrid single point in VASP (40 atoms): 1,298 s on 32 vCPUs (AMD EPYC).", "PBEsol relaxation in VASP, 4 runs (20 atoms): 125 to 316 s each on 16 vCPUs (AMD EPYC, Intel Xeon).", "PBEsol forces on displaced atoms in VASP, 4 runs (20 atoms): 845 to 1,289 s each on 16 vCPUs (AMD EPYC).", "r²SCAN+rVV10 relaxation in VASP, 3 runs (20 atoms): 293 to 1,237 s each on 16 vCPUs (AMD EPYC).", "PBEsol permittivity and Born charges by perturbation theory in VASP, 2 runs (20 atoms): 1,308 to 2,349 s each on 16 vCPUs (AMD EPYC).", "r²SCAN+rVV10 forces on displaced atoms in VASP, 6 runs (20 atoms): 593 to 982 s each on 16 vCPUs (AMD EPYC).", "LDA relaxation in VASP, 2 runs (20 atoms): 261 to 856 s each on 16 vCPUs (AMD EPYC).", "LDA forces on displaced atoms in VASP, 4 runs (20 atoms): 135 to 669 s each on 16 vCPUs (AMD EPYC).", "PBEsol levels on a fine mesh in VASP, 2 runs (20 atoms): 176 to 277 s each on 16 vCPUs (AMD EPYC)."]}